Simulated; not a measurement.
{"property": "cleavage with guests", "host": "RuAl", "host_structure": "B2", "plane": "(1 1 0)", "guest": "Re on Ru sites", "coverage": "1.99 per nm², which is 1 in 4 of the plane's own cells", "series": ["The cleavage of B2 RuAl on (1 1 0), with guests on Ru sites, 1 in 4 cells", "The cleavage of B2 RuAl on (1 1 0), with Re on Ru sites"], "definition": "The guests lie in an ordered sheet at the cut. The work of separation is the energy to part the crystal at a cut, per unit area, and so is the sum of the two new faces' energies. The rigid one moves the two sides apart with no atom relaxed, and the traction is its slope with the opening. The relaxed work's change for each guest is the guest's energy on the new face less that in the crystal, which is the segregation energy in Rice and Wang's theory of embrittlement. A negative one weakens the crystal. The number of guests is fixed, as in a fast fracture, and every cell is neutral. The relaxed work takes them from their lowest form in the crystal to their lowest on a face, and the rigid one parts the crystal as it has relaxed around them. The rigid values are those of one cut. The cut one layer further along, or one that leaves the guests on the other half, can be weaker. Other defects of the same atoms in the crystal, such as an interstitial guest beside a vacancy, weren't searched, and may be lower. The z axis is the plane's normal, so a slab's upper face is (1 1 0).", "method": "r²SCAN in VASP 6.6.1 (a patched build), on 56 sites that are 14.8 Å thick, in a cell of 7.30 × 7.30 Å at 71°, with about 12.5 Å of vacuum once they're apart. The learned potential PET-MAD ranked the plane's cuts, of which r²SCAN's lowest was taken, and searched the clean faces for a reconstruction in this cell. It then relaxed the guest from the faces' outermost Ru sites, and from each sort of Ru site in the crystal, in 23 relaxations. r²SCAN relaxed the lowest forms, and every value and structure here is DFT's. In the crystal the plane's lattice and the cell's lean were held, and its height relaxed on the coarser mesh, so the traction at no opening isn't quite zero. Moments were tried with the guest in the crystal. In the guest's relaxations, the host's own atoms were given moments only on a face whose clean form has some. Proposed forms in which a layer peels off were left out, since in a metastable crystal they begin another phase. So were clean faces on which the search's heat or hard shakes had put an atom on another element's site, or sunk one metal below another, which takes diffusion. The slab's middle, with 8 of its atoms, was held as in the crystal. The rest was relaxed on 12 k-points, and the energy is on 32 k-points, with Methfessel–Paxton smearing of 0.2 eV and, where its faces differ, a dipole correction. A relaxation had that only if the slab has a gap and its two vacuum levels differ by over 1 eV. The closed cell has the same points in the plane, and its cut was opened by lengthening its third vector, with fewer points along that as it opens, which can move the curve's tail by up to 3% of the work. All values are from plane waves to 600 eV and the PAW datasets Ru_sv_GW, Al and Re_sv_GW (but Re_pv in PBEsol). Stresses were corrected for the basis's Pulay stress. Moments, parallel on each face, were tried on any d elements among the atoms that lose bonds. A magnetic state is given if it's over 4 meV lower, so where moments are just setting in, a traction can be too high by a few per cent of the peak. PBEsol, RPBE and r²SCAN+rVV10 repeated the key energies, and the traction at r²SCAN's peak, as single points on its structures, strained to their own lattices, but for r²SCAN+rVV10, which is on r²SCAN's. The other functionals had the starting moments of r²SCAN's magnetic states, and tried no others. Bader's charges are from critic2. Neighbours are listed out to 3.15 Å, or to 1.22 times the nearest one's distance if that is more, and gaps are those on the k-mesh. There is no spin–orbit coupling, zero-point motion or temperature.", "known_errors": "Values of this sort haven't been checked against measurements. In a few tests, a finer k-mesh, a thicker slab or single points in a second code, our DFT code, moved a guest's change in the relaxed work by about 0.01 eV, or under 1% of its cell's work. A harder search of 9 random cases moved none by over 0.01 eV. Those forms are included, but a face, or a guest on a site, may have a lower one too. The changes in the rigid work and the traction depend far more on the guest's form, and on how it lies to the cut: with N in AlN, two equally low forms give the first as 0.0 and −1.0 eV. ", "doubts": ["Some of these results are doubtful; see the notes after them."], "change_in_the_relaxed_work_eV_per_guest": {"r2SCAN": -0.25, "PBEsol": -0.3, "RPBE": -0.24, "r2SCAN+rVV10": -0.26}, "agreement_on_that_change": "The methods agree on the sign. They span 0.06 eV, or 23% of their mean size.", "change_in_the_relaxed_work_percent": {"r2SCAN": -1.7, "PBEsol": -1.9, "RPBE": -1.8, "r2SCAN+rVV10": -1.5}, "change_in_the_rigid_work_eV_per_guest": {"r2SCAN": -0.03, "PBEsol": -0.02, "RPBE": 0.04, "r2SCAN+rVV10": -0.02}, "change_in_the_peak_traction_percent": {"r2SCAN": -0.6, "PBEsol": -0.2, "RPBE": 0.1, "r2SCAN+rVV10": -0.5}, "agreement_on_the_traction's_change": "Every method is within 1.5 percentage points of zero.", "relaxed_work_of_separation_J_per_m2": {"with_guests": {"r2SCAN": 4.79, "PBEsol": 4.97, "RPBE": 4.05, "r2SCAN+rVV10": 5.35}, "clean": {"r2SCAN": 4.87, "PBEsol": 5.06, "RPBE": 4.12, "r2SCAN+rVV10": 5.44}}, "peak_traction_GPa": {"with_guests": {"r2SCAN": 35.1, "PBEsol": 34.8, "RPBE": 30.1, "r2SCAN+rVV10": 36.5}, "clean": {"r2SCAN": 35.3, "PBEsol": 34.9, "RPBE": 30.1, "r2SCAN+rVV10": 36.6}}, "cut": {"bonds_broken_in_the_cell": "16 Ru–Al of 2.58 Å, 8 Ru–Ru of 2.98 Å, 8 Al–Al of 2.98 Å", "outermost_atoms": "4 Ru + 4 Al on both faces", "gap_between_its_atomic_planes_ang": 2.11}, "perfect_crystal_r2SCAN": {"space_group": "Pm-3m (221)", "conventional_cell_to_which_the_indices_refer": {"a_ang": 2.981}, "atoms": [{"element": "Ru", "neighbours_ang": "8 Al at 2.582, 6 Ru at 2.981", "bader_charge_e": -2.05}, {"element": "Al", "neighbours_ang": "8 Ru at 2.582, 6 Al at 2.981", "bader_charge_e": 2.05}]}, "guest_in_the_crystal_r2SCAN": {"distance_from_the_cut's_middle_ang": 1.18, "neighbours_ang": "1 Ru at 2.520, 2 Al at 2.650, 2 Al at 2.667, 2 Al at 2.750, 2 Al at 2.765, 2 Ru at 2.854, 1 Ru at 2.874, 1 Ru at 2.979, 1 Ru at 3.143", "bader_charge_e": -1.32, "expansion_along_the_normal_ang": 0.04, "starts_on_the_coarser_mesh": [{"start": "one of the search's", "energy_eV": 0.05, "distance_from_the_cut's_middle_ang": 1.06, "neighbours_ang": "8 Al at 2.692, 2 Ru at 2.845, 4 Ru at 2.889"}, {"start": "one of the search's", "ended": "as the one given"}, {"start": "a trial of moments", "energy_eV": 0.03, "distance_from_the_cut's_middle_ang": 1.06, "neighbours_ang": "8 Al at 2.685, 2 Ru at 2.864, 2 Ru at 2.896, 2 Ru at 2.906", "moment_muB": 1.01}], "structure": {"cell_ang": [[5.962, -4.216, 0.0], [5.962, 4.216, 0.0], [0.0, -2.108, 14.792]], "atoms_ang": ["Ru -0.014 2.066 1.011", "Al -1.518 -0.010 1.117", "Ru -0.014 4.218 3.148", "Al -1.487 2.099 3.170", "Ru -0.014 6.317 5.276", "Al -1.491 4.212 5.284", "Ru -0.014 8.420 7.405", "Al -1.498 6.318 7.385", "Ru -0.014 10.552 9.545", "Al -1.500 8.426 9.516", "Ru -0.014 12.809 11.807", "Al -1.505 10.530 11.628", "Al -1.626 12.471 13.796", "Ru 2.954 2.093 1.085", "Al 1.490 -0.010 1.117", "Ru 2.956 4.207 3.189", "Al 1.459 2.099 3.170", "Ru 2.970 6.318 5.280", "Al 1.463 4.212 5.284", "Ru 2.972 8.424 7.392", "Al 1.470 6.318 7.385", "Ru 2.931 10.538 9.459", "Al 1.472 8.426 9.516", "Ru 2.937 12.657 11.620", "Al 1.477 10.530 11.628", "Ru 2.834 14.705 13.733", "Al 1.598 12.471 13.796", "Ru 5.948 2.144 0.992", "Al 4.457 -0.016 1.052", "Ru 5.948 4.205 3.184", "Al 4.468 2.101 3.165", "Ru 5.948 6.318 5.275", "Al 4.462 4.208 5.292", "Ru 5.948 8.424 7.403", "Al 4.481 6.314 7.379", "Ru 5.948 10.528 9.497", "Al 4.467 8.440 9.517", "Ru 5.948 12.603 11.664", "Al 4.360 10.604 11.486", "Ru 5.948 14.733 13.724", "Al 4.444 12.667 13.734", "Ru 8.942 2.093 1.085", "Al 7.439 -0.016 1.052", "Ru 8.940 4.207 3.189", "Al 7.427 2.101 3.165", "Ru 8.926 6.318 5.280", "Al 7.434 4.208 5.292", "Ru 8.924 8.424 7.392", "Al 7.415 6.314 7.379", "Ru 8.965 10.538 9.459", "Al 7.429 8.440 9.517", "Ru 8.959 12.657 11.620", "Al 7.536 10.604 11.486", "Ru 9.062 14.705 13.733", "Al 7.452 12.667 13.734", "Re -0.014 14.566 13.613"]}}, "guest_on_a_face_r2SCAN": {"face": "upper", "height_over_the_host's_outermost_atom_ang": -0.44, "neighbours_ang": "2 Ru at 2.469, 2 Al at 2.568, 2 Ru at 2.771, 4 Al at 2.806", "bader_charge_e": -0.76, "moment_muB": -0.01, "work_function_eV": {"upper_face": 4.7, "lower_face": 4.79}, "moment_muB_per_cell": 1.48, "starts_on_the_coarser_mesh": [{"start": "one of the search's", "ended": "as the one given"}, {"start": "one of the search's", "energy_eV": 0.0}], "structure": {"cell_ang": [[5.962, -4.216, 0.0], [5.962, 4.216, 0.0], [0.0, 0.0, 25.1]], "atoms_ang": ["Ru 0.000 2.108 6.254", "Al -1.489 0.002 6.294", "Ru 0.000 4.216 8.372", "Al -1.488 2.108 8.354", "Ru 0.000 6.323 10.456", "Al -1.490 4.216 10.470", "Ru 0.000 8.431 12.574", "Al -1.490 6.323 12.574", "Ru 0.000 10.539 14.760", "Al -1.478 8.424 14.701", "Ru 0.000 12.843 16.983", "Al -1.468 10.539 16.848", "Al -1.586 12.483 18.990", "Ru 2.985 2.108 6.256", "Al 1.490 0.002 6.294", "Ru 2.981 4.215 8.375", "Al 1.489 2.108 8.354", "Ru 2.981 6.323 10.455", "Al 1.490 4.216 10.470", "Ru 2.981 8.431 12.574", "Al 1.491 6.323 12.574", "Ru 2.924 10.539 14.638", "Al 1.479 8.424 14.701", "Ru 2.981 12.647 16.811", "Al 1.468 10.539 16.848", "Ru 2.742 14.755 18.945", "Al 1.586 12.483 18.990", "Ru 5.962 2.108 6.254", "Al 4.473 -0.003 6.294", "Ru 5.962 4.214 8.372", "Al 4.474 2.108 8.356", "Ru 5.962 6.323 10.458", "Al 4.472 4.215 10.470", "Ru 5.962 8.431 12.574", "Al 4.472 6.323 12.574", "Ru 5.962 10.539 14.690", "Al 4.484 8.438 14.701", "Ru 5.962 12.451 16.983", "Al 4.275 10.539 16.609", "Ru 5.962 14.755 18.920", "Al 4.376 12.810 18.990", "Ru 8.940 2.108 6.256", "Al 7.452 -0.003 6.294", "Ru 8.943 4.215 8.375", "Al 7.450 2.108 8.356", "Ru 8.944 6.323 10.455", "Al 7.452 4.215 10.470", "Ru 8.943 8.431 12.574", "Al 7.453 6.323 12.574", "Ru 9.000 10.539 14.638", "Al 7.441 8.438 14.701", "Ru 8.943 12.647 16.811", "Al 7.649 10.539 16.609", "Ru 9.182 14.755 18.945", "Al 7.548 12.810 18.990", "Re 0.000 14.755 18.545"]}}, "clean_slab_r2SCAN": {"work_function_eV": 4.8, "moment_muB_per_cell": 2.61, "largest_move_from_the_crystal's_sites_ang": 0.04}, "rigid_opening_with_guests_r2SCAN": {"columns": ["opening_ang", "energy_J_per_m2", "traction_GPa", "largest_moment_muB"], "rows": ["0 | 0.0 | 0.08 | –", "0.25 | 0.393 | 27.3 | –", "0.45 | 1.021 | 34.4 | 0.6", "0.54 | 1.338 | 35.1 | 0.58", "0.65 | 1.719 | 34.4 | 0.63", "0.9 | 2.537 | 29.6 | –", "1.4 | 3.662 | 16.8 | 0.79", "2.2 | 4.493 | 5.79 | 0.94", "apart | 4.868 | – | 1.05"]}, "rigid_opening_clean_r2SCAN": {"columns": ["opening_ang", "energy_J_per_m2", "traction_GPa", "largest_moment_muB"], "rows": ["0 | 0.0 | 0.04 | –", "0.25 | 0.389 | 27.1 | –", "0.45 | 1.019 | 34.6 | –", "0.53 | 1.299 | 35.3 | –", "0.65 | 1.712 | 34.2 | 0.27", "0.9 | 2.511 | 29.4 | 0.34", "1.4 | 3.653 | 16.9 | 0.35", "2.2 | 4.492 | 5.88 | 0.33", "apart | 4.876 | – | 0.32"]}, "notes_on_the_results": {"doubts": ["From either of two starts, a single point for PBEsol's value kept under half the moments of the state that it repeats, so it may be another magnetic state's.", "From either of two starts, a single point for RPBE's value kept under half the moments of the state that it repeats, so it may be another magnetic state's.", "A trial of moments didn't converge, so a lower magnetic state may have been missed.", "r²SCAN gave the host's atoms at the faces moments of up to 0.36 μB, though the crystal isn't a magnet. It tends to overstate metals' magnetism."]}, "run_times": ["r²SCAN relaxation of the crystal, in VASP (2 atoms): 242 s on 16 vCPUs (AMD EPYC).", "a search of cuts and their faces on the learned potential PET-MAD (14 atoms): 96 s on 16 vCPUs (AMD EPYC).", "r²SCAN relaxation of a slab, in VASP, 2 runs (14 atoms): 678 to 755 s each on 16 vCPUs (AMD EPYC, Intel Xeon).", "r²SCAN relaxation of a slab, from a shake, in VASP (14 atoms): 1,520 s on 16 vCPUs (AMD EPYC).", "a search of faces in a wider cell on the learned potential PET-MAD (56 atoms): 302 s on 16 vCPUs (AMD EPYC).", "r²SCAN relaxation of a slab, in VASP, 4 runs (56 atoms): 4,438 to 9,287 s each on 32 vCPUs (AMD EPYC, Intel Xeon).", "r²SCAN relaxation of a slab, from a shake, in VASP (56 atoms): 13,866 s on 32 vCPUs (AMD EPYC).", "a search of a guest's sites on the learned potential PET-MAD (56 atoms): 87 s on 16 vCPUs (Intel Xeon).", "r²SCAN single point of the closed cell, in VASP, 3 runs (56 atoms): 1,090 to 2,026 s each on 32 vCPUs (AMD EPYC).", "r²SCAN single point of a slab, in VASP, 6 runs (56 atoms): 4,129 to 12,080 s each on 32 vCPUs (AMD EPYC, Intel Xeon).", "r²SCAN single point of a partly opened cut, in VASP, 14 runs (56 atoms): 1,637 to 28,819 s each on 32 vCPUs (AMD EPYC, Intel Xeon).", "PBEsol relaxation of the crystal, in VASP (2 atoms): 28 s on 16 vCPUs (AMD EPYC).", "PBEsol single point of the closed cell, in VASP, 2 runs (56 atoms): 920 to 1,566 s each on 32 vCPUs (AMD EPYC, Intel Xeon).", "PBEsol single point of a slab, in VASP, 8 runs (56 atoms): 2,849 to 8,898 s each on 32 vCPUs (AMD EPYC, Intel Xeon).", "PBEsol single point of a partly opened cut, in VASP, 3 runs (56 atoms): 1,486 to 5,641 s each on 32 vCPUs (AMD EPYC).", "RPBE relaxation of the crystal, in VASP (2 atoms): 31 s on 16 vCPUs (AMD EPYC).", "RPBE single point of the closed cell, in VASP, 2 runs (56 atoms): 760 to 2,550 s each on 32 vCPUs (Intel Xeon).", "RPBE single point of a slab, in VASP, 8 runs (56 atoms): 4,161 to 8,494 s each on 32 vCPUs (AMD EPYC, Intel Xeon).", "RPBE single point of a partly opened cut, in VASP, 3 runs (56 atoms): 1,496 to 7,904 s each on 32 vCPUs (AMD EPYC).", "r²SCAN+rVV10 single point of the closed cell, in VASP, 2 runs (56 atoms): 1,869 to 1,974 s each on 32 vCPUs (AMD EPYC, Intel Xeon).", "r²SCAN+rVV10 single point of a slab, in VASP, 6 runs (56 atoms): 3,779 to 9,673 s each on 32 vCPUs (AMD EPYC, Intel Xeon).", "r²SCAN+rVV10 single point of a partly opened cut, in VASP, 2 runs (56 atoms): 1,692 to 11,938 s each on 32 vCPUs (AMD EPYC, Intel Xeon).", "r²SCAN relaxation of the crystal with its guest, in VASP, 3 runs (56 atoms): 4,850 to 8,842 s each on 32 vCPUs (AMD EPYC, Intel Xeon).", "r²SCAN trial of moments, in VASP (56 atoms): 3,328 s on 32 vCPUs (AMD EPYC)."]}